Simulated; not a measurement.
{"material": "amorphous Sb₂₃As₁₇Se₆₀", "family": "chalcogenide glasses", "design": {"Ge": 0, "As": 17, "Sb": 23, "Si": 0, "Ga": 0, "chalcogens": {"Se": 100}}, "nominal_atomic_percent": {"Sb": 23, "As": 17, "Se": 60.0}, "method": "One small cell of this glass. Two learned potentials were used, both NEPs fitted to r²SCAN-D3. The second is the first, fitted further with 1,739 structures of Sb with S, Se or Te. The second quenched this cell from the melt, at the density of its own larger glasses. The first's quench, which is also among the runs, only gave the glass's own record its density. r²SCAN-D3 in the DFT code relaxed the atoms without spin, with the volume held, and HSE06 was run on the result. A gap lies between a cell's highest filled and lowest empty levels at Γ. The gap without tail states leaves about four orbitals per hundred atoms out of each band. The formation energy is from the elements' crystals, with no correction. The quench is many orders of magnitude faster than any real melt's, and the glass has no hydrogen or pores, so a deposited film may be denser or lighter. This composition may crystallise or unmix when it is really melted. The potentials' structures are approximate, which can leave the gaps a little too narrow, and the second's haven't been compared with measurements. No glass with Sb and without Ge was compared with measurements.", "check_against_measurements": "None of these values has been checked against measurements.", "atoms_in_the_cell": {"As": 13, "Sb": 19, "Se": 48}, "shows_crystalline_order": false, "formation_energy_ev_per_atom": -0.127, "r2scan_gap_ev": null, "r2scan_gap_without_tail_states_ev": 1.608, "hse06_gap_ev": null, "hse06_gap_without_tail_states_ev": 2.023, "relaxation": {"converged": true, "largest_force_left_ev_per_angstrom": 0.037}, "structure_from_the_learned_potential": {"cubic_cell_side_angstrom": 13.381, "positions_angstrom": {"As": [[5.145, 5.808, 6.839], [6.508, 8.15, 11.379], [9.36, 5.066, 9.471], [9.041, 10.315, 0.366], [3.913, 1.028, 5.459], [9.876, 2.158, 4.025], [11.893, 11.682, 0.878], [7.829, 13.147, 8.682], [9.519, 2.306, 9.224], [12.641, 6.555, 7.813], [1.176, 3.6, 6.299], [4.675, 10.735, 0.561], [12.732, 0.787, 8.487]], "Sb": [[9.129, 3.325, 13.157], [2.602, 0.958, 0.388], [11.989, 6.435, 3.668], [1.291, 10.115, 2.407], [4.383, 3.188, 2.769], [5.478, 1.514, 10.97], [3.895, 10.523, 8.107], [1.709, 8.934, 10.843], [12.337, 2.221, 1.446], [2.304, 3.531, 10.975], [0.551, 11.013, 7.01], [12.05, 7.097, 11.741], [7.496, 10.829, 5.868], [8.391, 7.028, 6.526], [10.863, 9.962, 3.979], [5.021, 8.205, 1.352], [2.721, 7.131, 4.606], [10.51, 12.733, 11.258], [6.972, 12.981, 2.382]], "Se": [[5.952, 10.488, 10.805], [1.491, 4.86, 4.193], [9.187, 7.457, 8.974], [11.275, 12.295, 8.803], [7.544, 10.669, 8.999], [8.602, 5.445, 11.678], [4.444, 7.41, 12.351], [1.19, 6.588, 11.989], [7.564, 12.194, 13.35], [9.788, 7.759, 3.183], [2.947, 8.178, 8.707], [11.248, 5.489, 6.049], [5.903, 2.054, 4.562], [12.218, 2.701, 3.977], [8.115, 10.753, 3.295], [1.459, 5.449, 7.829], [6.012, 8.038, 7.19], [10.979, 2.175, 11.069], [2.363, 10.928, 0.089], [11.122, 2.29, 7.455], [2.415, 7.456, 2.02], [8.968, 4.427, 3.605], [0.227, 0.109, 6.339], [13.311, 12.527, 2.61], [4.831, 3.992, 10.678], [13.148, 8.561, 4.724], [11.295, 4.494, 0.634], [2.47, 1.529, 3.574], [7.502, 4.26, 1.797], [9.964, 1.056, 1.834], [3.339, 2.798, 7.006], [7.236, 4.683, 7.097], [2.867, 0.859, 11.05], [5.131, 1.62, 0.77], [12.628, 8.927, 9.973], [12.936, 12.467, 12.226], [1.791, 11.687, 9.208], [11.899, 5.144, 9.773], [12.631, 9.38, 0.92], [9.87, 9.871, 6.419], [2.015, 3.521, 0.197], [8.258, 13.264, 6.326], [5.607, 0.649, 8.482], [7.641, 8.253, 0.185], [4.685, 11.599, 2.778], [2.818, 10.707, 5.728], [9.889, 10.082, 11.541], [5.115, 6.023, 4.403]]}}, "structure_relaxed_by_dft": {"cubic_cell_side_angstrom": 13.381, "positions_angstrom": {"As": [[5.398, 5.891, 7.321], [6.719, 8.36, 11.409], [9.707, 4.68, 9.192], [8.984, 10.55, 0.374], [3.769, 0.989, 5.495], [9.871, 2.266, 3.877], [12.055, 11.597, 0.761], [7.269, 0.256, 8.777], [10.072, 2.191, 9.403], [12.042, 6.998, 7.785], [0.969, 3.736, 6.078], [4.761, 10.541, 0.732], [12.9, 0.498, 8.339]], "Sb": [[9.168, 3.4, 12.958], [2.699, 0.555, 0.896], [11.756, 6.529, 3.628], [1.358, 9.925, 2.44], [4.375, 3.346, 2.858], [4.952, 1.603, 10.975], [4.244, 10.239, 8.04], [1.878, 8.938, 10.722], [12.268, 2.014, 1.14], [1.669, 3.466, 11.443], [0.803, 10.661, 7.086], [12.229, 6.757, 11.59], [7.342, 11.096, 5.919], [8.6, 7.059, 6.39], [10.58, 10.128, 3.765], [4.95, 7.985, 1.591], [2.41, 7.006, 5.209], [10.782, 12.652, 11.151], [6.853, 13.26, 2.274]], "Se": [[5.853, 10.622, 10.726], [1.351, 4.973, 3.994], [9.851, 7.67, 8.615], [11.358, 12.047, 8.692], [7.639, 11.23, 9.25], [8.676, 5.36, 11.223], [4.657, 7.53, 12.35], [1.348, 6.268, 12.019], [7.522, 12.43, 13.221], [9.572, 7.868, 3.056], [3.179, 7.938, 8.696], [11.086, 5.445, 5.997], [5.797, 2.056, 4.624], [12.232, 2.612, 3.705], [7.843, 10.932, 3.352], [1.521, 5.632, 7.428], [6.449, 8.051, 7.743], [11.786, 1.941, 11.028], [2.477, 10.659, 0.133], [11.458, 2.224, 7.408], [2.42, 7.469, 2.13], [9.029, 4.572, 3.366], [0.311, 13.054, 6.194], [0.042, 12.673, 2.368], [4.137, 4.064, 10.903], [12.772, 8.68, 4.781], [11.349, 4.456, 0.445], [2.397, 1.721, 3.574], [7.607, 4.415, 1.532], [9.64, 1.2, 1.768], [3.075, 2.846, 6.891], [7.477, 4.707, 7.033], [2.602, 0.694, 11.435], [5.131, 1.791, 0.787], [12.748, 8.822, 10.021], [13.176, 12.306, 12.153], [2.103, 11.378, 9.314], [12.187, 5.102, 9.455], [12.69, 9.243, 0.995], [9.688, 10.049, 6.239], [1.607, 3.136, 0.728], [8.089, 0.167, 6.536], [4.908, 0.536, 8.495], [7.664, 8.496, 0.245], [4.544, 11.932, 2.691], [2.993, 10.515, 5.703], [10.124, 10.011, 11.76], [4.911, 6.149, 4.959]]}}, "notes_on_the_results": {"why_null": "Values of r2scan_gap_ev and hse06_gap_ev that aren't known to be sound are left out."}, "run_times": ["the first learned potential's quench at 0.5 K/ps in LAMMPS, 4 melts to a run, 4 runs (400 atoms): 6,235 to 6,704 s each on 4 vCPUs (AMD EPYC).", "the second learned potential's quench at 0.5 K/ps in LAMMPS, 16 melts to a run: 4,517 s on 16 vCPUs (Intel Xeon).", "the second learned potential's quench of small cells in LAMMPS, 6 cells to a run: 166 s on 8 vCPUs (AMD EPYC).", "r²SCAN-D3 relaxation of the atoms in the DFT code, 6 cells to a run: 1,053 s on 16 vCPUs (Intel Xeon).", "HSE06 single point, 6 cells to a run: 517 s on 16 vCPUs (Intel Xeon).", "r²SCAN-D3 single point, 6 cells to a run: 95 s on 16 vCPUs (Intel Xeon)."]}